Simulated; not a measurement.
{"formula": "Th2CoNiSi4", "space_group": "Amm2", "property": "Bader charges", "method": {"name": "r²SCAN, with Bader's analysis of the density", "program": "our DFT code", "known_error": "In our tests on over 100 crystals, our DFT code's and VASP's mean charges of an element differed by 0.01 e in the median, and by about 0.3 e at most, in perchlorates, where our DFT code's match a calculation with all the electrons."}, "notes": ["Sites are numbered by element in the order of the structure's list, and are given only where an element's atoms differ by 0.05 e or more.", "A Bader charge is not an oxidation state: in a salt it's usually smaller, and in an alloy it also counts how the atoms share the space.", "Our own script averages the atoms' charges, and gives any maximum of the density on a bond between two like atoms of a non-metal or metalloid to those atoms.", "Electrons between the atoms, as in an electride, count as an atom's unless the density has a maximum there.", "The values leave out spin–orbit coupling."], "values": {"mean_charges_e": {"Th": 1.75, "Co": -0.86, "Ni": -0.84, "Si": -0.45}, "charges_of_unlike_sites_e": {"Si1": -0.08, "Si2": -0.78, "Si3": -0.85, "Si4": -0.07}, "mean_basin_volumes_Å3": {"Th": 21.1, "Co": 14.1, "Ni": 14.2, "Si": 16.8}}, "structure": {"cell": {"a": 4.081, "b": 4.131, "c": 16.37}, "sites": [["Th", "2a", 0, 0, 0], ["Th", "2b", 0.5, 0, 0.2157], ["Co", "2a", 0, 0, 0.7902], ["Ni", "2b", 0.5, 0, 0.4289], ["Si", "2a", 0, 0, 0.3567], ["Si", "2a", 0, 0, 0.6508], ["Si", "2b", 0.5, 0, 0.5697], ["Si", "2b", 0.5, 0, 0.8577]], "relaxed_in": "r²SCAN", "starting_structure": "a guess, made by putting other elements into another crystal's structure, and relaxing or resizing it with learned potentials"}, "ground_state": {"method": "r²SCAN", "program": "our DFT code", "energy_above_hull_meV_per_atom": 0, "magnetic_order": "none"}, "run_times": {"this_property": ["Our DFT code, r²SCAN single point with Bader charges (8 atoms, 630 k-points): 24 s on 4 vCPUs (AMD EPYC)."]}}